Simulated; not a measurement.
{"step": "cyclo[C(CHCH)CHCHCHCH]* + O* → cyclo[C(CHC)CHCHCHCH]* + OH*", "face": "Ru(10-11)", "method": "r²SCAN+rVV10 single points in two plane-wave PAW programs, our DFT code and VASP 6.6.1 (at 600 eV, mostly on its GW or hard potentials, with real-space projectors and from a rough start in RPBE), on a saddle and the minima on its two sides, as rev-vdW-DF2 made them from a learned potential's path. They share the slab of 56 atoms, the k-mesh and the smearing. Both values are without spin, so that they can be compared. rev-vdW-DF2 found no moment at the saddle, though r²SCAN may have a lower, magnetic state. The minima needn't be the lowest states of the reactants and products, and a star marks what is adsorbed. This tests the programs, and says nothing of the functional's own error.", "bonded": {"before": "C to 3 Ru; C to 1 Ru (×6); O to 2 Ru", "top": "C to 3 Ru; C to 1 Ru (×5); C to 2 Ru; O to 2 Ru", "after": "C to 3 Ru; C to 1 Ru (×5); C to 2 Ru; O to 2 Ru"}, "top_above_the_minimum_before_it_eV": {"our DFT code": 0.551, "VASP": 0.548, "difference": "0.003 eV, 0.5% of their mean size"}, "top_above_the_minimum_after_it_eV": {"our DFT code": 0.716, "VASP": 0.714, "difference": "0.002 eV, 0.3% of their mean size"}, "run_times": ["r²SCAN+rVV10 single point on a slab in our DFT code, with a search for lower electronic states, 3 runs (70 atoms): 127 to 619 s each on 16 vCPUs (AMD EPYC, Intel Xeon)."]}